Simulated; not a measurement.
{"title": "Ordered monolayers of R–OH (R = dodecyl) on bare Pt(111)", "method": "Plane-wave PAW DFT in VASP 6.6.1, at 0 K with no vibrations. rev-vdW-DF2 relaxed the structures, and r²SCAN+rVV10, optB88-vdW and BEEF-vdW are single points on those. The three vdW-DFs use VASP's recommended PAW datasets at 500 eV, and r²SCAN+rVV10 harder ones at 600 eV. The single points have real-space projectors, a dipole correction and on a metal a finer mesh of k-points than the relaxations. Smearing is Gaussian, of 0.15 eV on a metal and otherwise 0.03, and energies are extrapolated to none. At each density, rigid molecules with extended chains were packed from random starts, the learned potential PET-MAD-S with D3 relaxed and varied the best of those, and DFT relaxed the lowest few. The free molecule is the lowest of up to four conformers, with its chain extended.", "known_errors": "This kind of calculation missed our marks against measured monolayers, each of which was compared at its measured density, or else at the one with the lowest energy per molecule. For 33 layers the change of work function was off by 0.5 to 0.6 eV (69 to 87%, by the functional), mostly too negative, which is about as poor as guessing one value. Only 8 of those were measured from a clean face, and there rev-vdW-DF2 was off by 0.4 eV (56%). The tilts of 22 were off by 23° (109%), mostly too large. The thicknesses of 13 were off by 18%, and the densities of 18 by 19%, both mostly too small. The energies are unchecked. A second, harder search of 55 random layers found a packing over 0.1 eV lower for 3 of them, by up to 0.3 eV (16%). It moved their changes of work function, which depend strongly on the packing, by about 0.14 eV (12%) on average, and by up to 1.6 eV. Finer k-points moved 16 layers' energies by at most 0.02 eV (0.3% on average). The layer is a perfect crystal with at most three molecules in its cell, on a flat face. So small a cell can space the heads unevenly, which overstates a layer's crowding. A real layer has disordered chains, domains and pinholes, and may rebuild the face, as thiolates do on Cu, Ag and Au by binding adatoms. The search started from the stated form of the head, with acidic protons free to move, so another form may be lower. No barrier to forming the layer, or to its falling apart, was calculated. The energies leave out the entropy that a gas loses on binding, and any solvent, so they don't by themselves say which density forms. ", "face": {"name": "bare Pt(111)", "made": "The slab was cut from the bulk crystal, with 4 atomic layers. The lowest 2 are held at the bulk's places. It keeps the lattice constants of r²SCAN+rVV10, and was relaxed again in each layer's own cell."}, "molecule": {"formula": "C₁₂H₂₆O", "smiles": "OCCCCCCCCCCCC", "R": "dodecyl"}, "equation": "R–OH → RO* + ½ H₂", "notation": "* marks what is on the face, and a negative energy is downhill from the clean face and the gas. A tilt is from the face's normal, and the thickness runs from the clean face's highest atom to each molecule's highest, both other than H, and is averaged over the cell's molecules. The change of work function is that of the vacuum level over the face, against that under the slab.", "layers": [{"molecules_per_nm²": 5.0, "area_per_molecule_Å²": 20.0, "molecules_in_the_cell": 1, "k_points": "10×10", "energy_of_the_equation_per_molecule_eV": {"rev-vdW-DF2": -0.54, "r²SCAN+rVV10": -0.64, "optB88-vdW": -0.97, "BEEF-vdW": 0.1}, "energy_per_area_in_rev-vdW-DF2_eV_per_nm²": -2.7, "change_of_work_function_eV": {"rev-vdW-DF2": -1.34, "r²SCAN+rVV10": -1.25, "optB88-vdW": -1.26, "BEEF-vdW": -1.1}, "work_function_of_the_clean_slab_eV": {"rev-vdW-DF2": 5.98, "r²SCAN+rVV10": 5.84, "optB88-vdW": 5.99, "BEEF-vdW": 5.92}, "tilt_of_each_tail_degrees": [34], "thickness_Å": 14.5, "gauche_bonds_within_the_cell's_tails": 0, "each_molecule's_bonds_to_the_face_Å": ["O–Pt 2.03"], "packings_relaxed_with_the_potential": 51, "DFT's_other_packings_above_it_eV_per_molecule": [0.01, 0.06]}, {"molecules_per_nm²": 4.28, "area_per_molecule_Å²": 23.4, "molecules_in_the_cell": 2, "k_points": "4×9", "energy_of_the_equation_per_molecule_eV": {"rev-vdW-DF2": -0.54, "r²SCAN+rVV10": -0.61, "optB88-vdW": -0.98, "BEEF-vdW": -0.1}, "energy_per_area_in_rev-vdW-DF2_eV_per_nm²": -2.3, "change_of_work_function_eV": {"rev-vdW-DF2": -1.06, "r²SCAN+rVV10": -0.94, "optB88-vdW": -1.01, "BEEF-vdW": -0.86}, "work_function_of_the_clean_slab_eV": {"rev-vdW-DF2": 5.99, "r²SCAN+rVV10": 5.84, "optB88-vdW": 6.0, "BEEF-vdW": 5.92}, "tilt_of_each_tail_degrees": [41, 44], "thickness_Å": 13.3, "gauche_bonds_within_the_cell's_tails": 0, "each_molecule's_bonds_to_the_face_Å": ["O–Pt 2.00", "O–Pt 1.99"], "packings_relaxed_with_the_potential": 80, "DFT's_other_packings_above_it_eV_per_molecule": [0.03, 0.08]}, {"molecules_per_nm²": 3.75, "area_per_molecule_Å²": 26.7, "molecules_in_the_cell": 1, "k_points": "8×9", "energy_of_the_equation_per_molecule_eV": {"rev-vdW-DF2": -0.63, "r²SCAN+rVV10": -0.72, "optB88-vdW": -1.06, "BEEF-vdW": -0.15}, "energy_per_area_in_rev-vdW-DF2_eV_per_nm²": -2.4, "change_of_work_function_eV": {"rev-vdW-DF2": -1.12, "r²SCAN+rVV10": -1.02, "optB88-vdW": -1.07, "BEEF-vdW": -0.92}, "work_function_of_the_clean_slab_eV": {"rev-vdW-DF2": 5.99, "r²SCAN+rVV10": 5.84, "optB88-vdW": 6.0, "BEEF-vdW": 5.92}, "tilt_of_each_tail_degrees": [49], "thickness_Å": 11.7, "gauche_bonds_within_the_cell's_tails": 0, "each_molecule's_bonds_to_the_face_Å": ["O–Pt 2.00"], "packings_relaxed_with_the_potential": 61, "DFT's_other_packings_above_it_eV_per_molecule": [0.02, 0.07]}], "between_the_densities": {"molecules_per_nm²_with_the_lowest_energy_per_molecule": {"rev-vdW-DF2": 3.75, "r²SCAN+rVV10": 3.75, "optB88-vdW": 3.75, "BEEF-vdW": 3.75}, "one_density_is_within_0.05_eV_of_the_lowest_in_every_method": true, "energy_of_each_added_molecule_eV": {"from 3.75 to 4.28 per nm²": {"rev-vdW-DF2": 0.1, "r²SCAN+rVV10": 0.1, "optB88-vdW": -0.5, "BEEF-vdW": 0.2}, "from 4.28 to 5.00 per nm²": {"rev-vdW-DF2": -0.5, "r²SCAN+rVV10": -0.8, "optB88-vdW": -0.9, "BEEF-vdW": 1.3}}, "note": "An added molecule's energy is a small difference between two layers, which magnifies their errors several times."}, "structure_of_one_layer": {"molecules_per_nm²": 5.0, "cell_Å": [[-4.163, 2.404, 0.0], [0.0, -4.807, 0.0], [0.0, 0.0, 42.0]], "atoms_Å": ["Pt -1.39 -0.80 1.00 held", "Pt 0.00 -1.60 3.27 held", "Pt -2.78 -0.02 5.53", "Pt -1.39 -0.81 7.92", "Pt -2.78 1.60 1.00 held", "Pt -1.39 0.80 3.27 held", "Pt -4.19 2.38 5.56", "Pt -2.78 -3.22 7.80", "Pt 0.00 -3.21 1.00 held", "Pt -2.78 -1.60 3.27 held", "Pt -1.39 -2.41 5.55", "Pt -4.17 -0.82 7.85", "O -1.57 -0.95 9.93", "C -2.78 -0.52 10.47", "C -2.99 -1.14 11.85", "C -4.31 -0.73 12.49", "C -4.47 -1.34 13.89", "C -5.77 -0.96 14.59", "C -5.90 -1.58 15.98", "C -7.18 -1.21 16.71", "C -7.30 -1.83 18.10", "C -8.58 -1.44 18.84", "C -8.69 -2.05 20.24", "C -9.95 -1.63 20.98", "C -10.05 -2.22 22.39", "H -3.68 -0.87 9.81", "H -2.88 0.59 10.48", "H -2.14 -0.85 12.49", "H -2.94 -2.24 11.74", "H -5.14 -1.05 11.84", "H -4.37 0.37 12.55", "H -4.41 -2.45 13.81", "H -3.61 -1.04 14.52", "H -6.63 -1.27 13.97", "H -5.83 0.14 14.67", "H -5.03 -1.28 16.60", "H -5.83 -2.69 15.90", "H -7.24 -0.10 16.80", "H -8.05 -1.51 16.10", "H -7.24 -2.93 18.01", "H -6.42 -1.53 18.71", "H -9.45 -1.75 18.23", "H -8.63 -0.34 18.91", "H -7.80 -1.76 20.83", "H -8.65 -3.16 20.16", "H -9.99 -0.53 21.03", "H -10.84 -1.93 20.39", "H -10.06 -3.32 22.36", "H -10.96 -1.88 22.90", "H -9.18 -1.91 23.00"]}, "run_times": ["rev-vdW-DF2 relaxation of a molecule in VASP, with the learned potential PET-MAD-S choosing the steps, 2 runs (39 atoms): 307 to 348 s each on 32 vCPUs (AMD EPYC).", "single points of a molecule in VASP, in rev-vdW-DF2, optB88-vdW, BEEF-vdW (39 atoms): 486 s on 32 vCPUs (AMD EPYC).", "single points of a molecule in VASP, in r²SCAN+rVV10 (39 atoms): 448 s on 32 vCPUs (AMD EPYC).", "rev-vdW-DF2 relaxation of a molecule in VASP, with the learned potential PET-MAD-S choosing the steps (2 atoms): 160 s on 8 vCPUs (AMD EPYC).", "single points of a molecule in VASP, in rev-vdW-DF2, optB88-vdW, BEEF-vdW (2 atoms): 206 s on 8 vCPUs (AMD EPYC).", "single points of a molecule in VASP, in r²SCAN+rVV10 (2 atoms): 183 s on 8 vCPUs (AMD EPYC).", "search over packings with the learned potential PET-MAD-S and D3, 2 runs (50 to 54 atoms): 121 to 154 s each on 16 vCPUs (Intel Xeon).", "rev-vdW-DF2 relaxation in VASP, with the learned potential PET-MAD-S choosing the steps, 10 runs (12 to 50 atoms): 480 to 1,665 s each on 16 vCPUs (AMD EPYC, Intel Xeon).", "single points in VASP, in rev-vdW-DF2, optB88-vdW, BEEF-vdW, 5 runs (12 to 50 atoms): 1,531 to 2,505 s each on 16 vCPUs (AMD EPYC).", "single points in VASP, in r²SCAN+rVV10, 6 runs (12 to 104 atoms): 1,917 to 6,415 s each on 32 vCPUs (AMD EPYC, Intel Xeon).", "single points in VASP, in rev-vdW-DF2, with spin (50 atoms): 910 s on 16 vCPUs (AMD EPYC).", "search over packings with the learned potential PET-MAD-S and D3 (104 atoms): 404 s on 32 vCPUs (AMD EPYC).", "rev-vdW-DF2 relaxation in VASP, with the learned potential PET-MAD-S choosing the steps, 6 runs (54 to 104 atoms): 723 to 2,981 s each on 32 vCPUs (AMD EPYC, Intel Xeon).", "single points in VASP, in rev-vdW-DF2, optB88-vdW, BEEF-vdW, 3 runs (54 to 104 atoms): 1,349 to 3,803 s each on 32 vCPUs (AMD EPYC).", "single points in VASP, in rev-vdW-DF2, with spin, 2 runs (54 to 104 atoms): 542 to 1,466 s each on 32 vCPUs (AMD EPYC)."]}